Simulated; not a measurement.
{"property": "how strain changes a point defect's energies", "host": "rhombohedral LaAlO3", "formula": "LaAlO3", "defect": "a vacancy of O", "symbol": "v_O", "method": "Plane-wave PAW DFT, in a supercell of 160 sites with one k-point away from Γ, Gaussian smearing of 0.01 eV and no symmetry, at 0 K and without vibrations, dispersion or spin–orbit coupling. Each charge starts from its own lowest site, structure and spin, which a search of many sites, rebonded shapes and random moves had found in r²SCAN and HSE06, without strain and with an older build. HSE06 relaxed the atoms to 0.005 eV/Å without strain, and to 0.01 at each strain of the series. DD-r²SCAN and r²SCAN each moved the atoms again, without strain. Each method has its own lattice and elastic constants, and its cutoff's middle is 510 eV in HSE06, 570 eV in DD-r²SCAN and 570 eV in r²SCAN. DD-r²SCAN is a dielectric-dependent global hybrid on r²SCAN, whose 22.6% of exact exchange is the inverse of r²SCAN's optical permittivity. Each relaxed cell was searched for lower electronic states, with an open shell's net spin held. A strained one starts from the unstrained structure and magnetic order, so another form may come lower under strain. Dipoles come from the stress less the perfect supercell's, averaged over the defect's own symmetry. Charged formation energies have Kumagai and Oba's correction, with r²SCAN's static permittivity and its slope in the strain. Their dipoles take the band edge's own slope, in place of the program's estimated offset.", "known_error": "Against measurements, and as a share of their mean size, HSE06 missed the volumes of 12 dopants in Si, Ge, GaAs and diamond by 20% on average, the pressure shifts of 16 levels in Si, Ge, GaAs and InP by 19%, and the traceless dipoles of 6 defects in Si and diamond by 26%, with every clear sign right. Most of those levels' shifts are largely the band's own. No other host was checked, and so no oxide or nitride.", "definitions": "Strain and stress are positive in tension. The conventional cell's a lies along x and its b in the plane of x and y, and tensors are listed as xx, yy, zz, yz, xz and xy. The elastic dipole is minus the formation energy's slope in the strain, with the atoms' chemical potentials fixed. The relaxation volume is that energy's slope in the pressure, where 1 Å³ is 6.24 meV/GPa. It's the crystal's change of volume at a fixed number of sites. An atom's listed neighbours are only its nearest, and may leave out bonds that are over about a tenth longer. So these volumes and the series leave out the new site that a vacancy's atom may take elsewhere, which its formation volume and enthalpy would include. A charged defect's values depend on where its electrons go, and have the Fermi level tied to the valence band's top unless they name the conduction band. Where a strain splits either edge, dipoles and slopes take its mean, while the series takes the highest valence state and the lowest conduction one. Under biaxial strain the crystal is a film on the named plane with a free face, and under uniaxial stress a bar along the named direction with free sides, both by linear elasticity. Slopes are for the printed orientation under each equivalent plane or direction. The series takes at each sign the one that lowers the energy most, as if the defect could turn. Each charge is oriented and turned by itself, so the difference of two charges' printed slopes needn't be a level's. The values hold only for the printed form and its copies under the host's symmetry. Any form on an unlike site or along an unlike bond wasn't strained, though it can lie close in energy and have slopes of the other sign.", "notes": ["This host's stress is far from linear in a strain of 1%, so its elastic constants, and the volumes and slopes that rest on them, are rough.", "All the methods share a supercell and k-point that needn't have the host's symmetry. Where an unpaired electron has nearly equal orbitals to choose from, that can pick one or turn the dipole.", "At a biaxial strain of -2% in HSE06, the charge +2 may have changed its form, as an atom moved 0.16 Å and its energy is 236 meV higher than the stresses account for.", "The series has no value for the charge +2 at a biaxial strain of -1%, since the whole supercell distorted, so the strained host may not be stable around it.", "At a biaxial strain of -2% in HSE06, the charge +1 may have changed its form, as its energy is 225 meV higher than the stresses account for.", "The series has no value for the charge +1 at a biaxial strain of -1%, since the whole supercell distorted, so the strained host may not be stable around it.", "At a biaxial strain of -2% in HSE06, the charge 0 may have changed its form, as its energy is 224 meV higher than the stresses account for.", "The series has no value for the charge 0 at a biaxial strain of -1%, since the whole supercell distorted, so the strained host may not be stable around it."], "host_crystal": {"space_group": "R-3c", "a_b_c_Å": {"HSE06": [5.359, 5.359, 13.07], "DD-r²SCAN": [5.341, 5.341, 13.046], "r²SCAN": [5.369, 5.369, 13.111]}, "volume_per_atom_Å3": {"HSE06": 10.83, "DD-r²SCAN": 10.74, "r²SCAN": 10.91}, "bulk_modulus_GPa": {"HSE06": 200, "DD-r²SCAN": 211, "r²SCAN": 200}, "elastic_constants_in_HSE06_GPa": {"C11": 333, "C12": 166, "C13": 95, "C14": 47, "C24": -47, "C33": 425, "C44": 115, "C56": 47, "C66": 83}, "band_gap_eV": {"HSE06": 5.46, "DD-r²SCAN": 6.22, "r²SCAN": 4.39}, "gap_under_pressure_meV_per_GPa": {"HSE06": -9.1, "DD-r²SCAN": -8.3, "r²SCAN": -5.9}, "dipole_to_add_per_unit_charge_for_the_conduction_band_in_HSE06_eV": [-3.9, -3.9, 2.6, 0.0, 0.0, 0.0]}, "states": [{"charge": 2, "net_spin_μB": 0, "structure_in_HSE06": {"point_group_within_0.1_Å": "2", "in_words": "A site of O, which in the perfect crystal has 6 neighbours at a mean 2.42 Å, is empty, with 2 Al at 2.08 Å, 1 La at 2.61 Å, 2 La at 2.79 Å and 1 La at 2.95 Å from its middle.", "nearest_atoms_Å": ["Al 1.56 0.68 -1.19", "Al -1.37 -1.01 1.19", "La -1.32 2.28 0.00", "La 1.47 0.68 2.27", "La -1.32 -0.93 -2.27", "La 1.46 -2.54 0.00"]}, "elastic_dipole_eV": {"HSE06": [0.0, -0.1, 1.5, 0.5, 0.9, 0.1], "DD-r²SCAN": [-0.6, -0.3, 1.5, 0.6, 1.0, -0.2], "r²SCAN": [-0.3, -0.2, 1.5, 0.5, 0.9, -0.1]}, "relaxation_volume_Å3": {"HSE06": 0.4, "DD-r²SCAN": 0.1, "r²SCAN": 0.2}, "relaxation_volume_with_the_Fermi_level_at_the_conduction_band_Å3": {"HSE06": -2.6, "DD-r²SCAN": -2.5, "r²SCAN": -1.7}, "slopes_of_the_formation_energy": {"meV_per_%_of_biaxial_strain": {"(0 0 1)": {"HSE06": 8, "DD-r²SCAN": 15, "r²SCAN": 12}}, "meV_per_%_of_strain_under_uniaxial_stress": {"[1 0 0], [1 1 0]": {"HSE06": 4, "DD-r²SCAN": 9, "r²SCAN": 7}, "[0 1 0]": {"HSE06": -3, "DD-r²SCAN": -7, "r²SCAN": -5}}}}, {"charge": 1, "net_spin_μB": 1, "structure_in_HSE06": {"point_group_within_0.04_Å": "2", "in_words": "A site of O, which in the perfect crystal has 6 neighbours at a mean 2.42 Å, is empty, with 2 Al at 2.01 Å, 1 La at 2.52 Å, 2 La at 2.72 Å and 1 La at 2.89 Å from its middle. The largest moments, in μB, are 0.16 on La, 0.13 on Al, 0.13 on Al and 0.10 on La.", "nearest_atoms_Å": ["Al 1.51 0.67 -1.15", "Al -1.33 -0.97 1.15", "La -1.27 2.21 0.00", "La 1.44 0.65 2.21", "La -1.28 -0.92 -2.21", "La 1.44 -2.48 0.00"]}, "elastic_dipole_eV": {"HSE06": [-2.1, -0.3, 0.0, 0.5, 0.8, -1.6], "DD-r²SCAN": [-2.2, -0.5, -0.1, 0.4, 0.7, -1.5], "r²SCAN": [-1.9, -0.6, -0.3, 0.4, 0.7, -1.1]}, "relaxation_volume_Å3": {"HSE06": -0.7, "DD-r²SCAN": -0.7, "r²SCAN": -0.7}, "relaxation_volume_with_the_Fermi_level_at_the_conduction_band_Å3": {"HSE06": -2.1, "DD-r²SCAN": -2.1, "r²SCAN": -1.7}, "slopes_of_the_formation_energy": {"meV_per_%_of_biaxial_strain": {"(0 0 1)": {"HSE06": 25, "DD-r²SCAN": 26, "r²SCAN": 23}}, "meV_per_%_of_strain_under_uniaxial_stress": {"[1 0 0], [1 1 0]": {"HSE06": 23, "DD-r²SCAN": 22, "r²SCAN": 18}, "[0 1 0]": {"HSE06": -29, "DD-r²SCAN": -25, "r²SCAN": -21}}}}, {"charge": 0, "net_spin_μB": 0, "structure_in_HSE06": {"point_group_within_0.1_Å": "2", "in_words": "A site of O, which in the perfect crystal has 6 neighbours at a mean 2.42 Å, is empty, with 2 Al at 1.91 Å, 1 La at 2.47 Å, 2 La at 2.66 Å and 1 La at 2.84 Å from its middle.", "nearest_atoms_Å": ["Al 1.43 0.63 -1.09", "Al -1.26 -0.92 1.09", "La -1.25 2.16 0.00", "La 1.41 0.63 2.17", "La -1.25 -0.91 -2.17", "La 1.41 -2.44 0.00"]}, "elastic_dipole_eV": {"HSE06": [-3.1, -0.9, -0.6, 0.7, 1.3, -1.9], "DD-r²SCAN": [-3.0, -1.0, -0.5, 0.6, 1.1, -1.8], "r²SCAN": [-3.1, -1.0, -0.6, 0.7, 1.3, -1.8]}, "relaxation_volume_Å3": {"HSE06": -1.2, "DD-r²SCAN": -1.2, "r²SCAN": -1.3}, "slopes_of_the_formation_energy": {"meV_per_%_of_biaxial_strain": {"(0 0 1)": {"HSE06": 37, "DD-r²SCAN": 38, "r²SCAN": 39}}, "meV_per_%_of_strain_under_uniaxial_stress": {"[1 0 0], [1 1 0]": {"HSE06": 30, "DD-r²SCAN": 29, "r²SCAN": 30}, "[0 1 0]": {"HSE06": -35, "DD-r²SCAN": -31, "r²SCAN": -33}}}}], "levels": [{"transition": "(+2/+1)", "above_the_valence_band_eV": {"HSE06": 3.52, "DD-r²SCAN": 3.97, "r²SCAN": 2.73}, "growth_of_its_distance_from_the_valence_band_meV_per_GPa": {"HSE06": -6, "DD-r²SCAN": -5, "r²SCAN": -6}, "growth_of_its_distance_from_the_conduction_band_meV_per_GPa": {"HSE06": -3, "DD-r²SCAN": -3, "r²SCAN": 0}}, {"transition": "(+1/0)", "above_the_valence_band_eV": {"HSE06": 3.91, "DD-r²SCAN": 4.48, "r²SCAN": 3.18}, "growth_of_its_distance_from_the_valence_band_meV_per_GPa": {"HSE06": -4, "DD-r²SCAN": -3, "r²SCAN": -3}, "growth_of_its_distance_from_the_conduction_band_meV_per_GPa": {"HSE06": -6, "DD-r²SCAN": -6, "r²SCAN": -2}}], "agreement_of_the_methods": "Each of the defect's volumes and slopes has 3 methods. Of the 14 that aren't close to zero, they agree on every sign, and their range is a median 18% of the largest size. They agree on the order of the charges' volumes.", "series_in_HSE06": {"hydrostatic_pressure": {"volume_change_%": [-1.5, 0.0, 1.5], "pressure_GPa": [3.1, 0.0, -2.89], "band_gap_eV": [5.426, 5.456, 5.486], "charge_+2": {"change_in_formation_energy_meV": [2, 0, -8], "the_same_at_the_conduction_band_meV": [-58, 0, 51], "mean_distance_from_an_empty_site_of_O_to_its_neighbours_Å": [2.532, 2.548, 2.564]}, "charge_+1": {"change_in_formation_energy_meV": [-16, 0, 8], "the_same_at_the_conduction_band_meV": [-46, 0, 38], "mean_distance_from_an_empty_site_of_O_to_its_neighbours_Å": [2.464, 2.48, 2.497]}, "charge_0": {"change_in_formation_energy_meV": [-27, 0, 19], "mean_distance_from_an_empty_site_of_O_to_its_neighbours_Å": [2.393, 2.409, 2.425]}, "(+2/+1)_above_the_valence_band_eV": [3.503, 3.521, 3.538], "(+1/0)_above_the_valence_band_eV": [3.904, 3.914, 3.925]}, "biaxial_strain_on_(0 0 1)": {"strain_%": [-2.0, -1.0, 0.0, 1.0, 2.0], "stress_GPa": [-9.81, -4.72, 0.0, 4.4, 8.5], "volume_change_per_unit_strain": 1.55, "band_gap_eV": [5.244, 5.36, 5.456, 5.516, 5.526], "rise_of_the_valence_top_beyond_its_mean_slope_meV": [13, 3, 0, 23, 87], "charge_+2": {"change_in_formation_energy_meV": [48, null, 0, 47, 149], "the_same_at_the_conduction_band_meV": [-376, null, 0, 166, 289], "mean_distance_from_an_empty_site_of_O_to_its_neighbours_Å": [2.513, null, 2.548, 2.566, 2.585]}, "charge_+1": {"change_in_formation_energy_meV": [-12, null, 0, 33, 90], "the_same_at_the_conduction_band_meV": [-225, null, 0, 93, 160], "mean_distance_from_an_empty_site_of_O_to_its_neighbours_Å": [2.447, null, 2.48, 2.499, 2.517]}, "charge_0": {"change_in_formation_energy_meV": [-58, null, 0, 24, 30], "mean_distance_from_an_empty_site_of_O_to_its_neighbours_Å": [2.377, null, 2.409, 2.426, 2.443]}, "(+2/+1)_above_the_valence_band_eV": [3.461, null, 3.521, 3.508, 3.463], "(+1/0)_above_the_valence_band_eV": [3.869, null, 3.914, 3.905, 3.854]}, "uniaxial_stress_along_[1 0 0]_unless_another_is_named": {"strain_%": [-1.0, 0.0, 1.0], "stress_GPa": [-2.82, 0.0, 3.0], "volume_change_per_unit_strain": 0.34, "band_gap_eV": [4.99, 5.456, 5.163], "rise_of_the_valence_top_beyond_its_mean_slope_meV": [78, 0, 32], "charge_+2": {"direction": ["[1 0 0]", null, "[0 1 0]"], "change_in_formation_energy_meV": [150, 0, 71], "the_same_at_the_conduction_band_meV": [-783, 0, -515], "mean_distance_from_an_empty_site_of_O_to_its_neighbours_Å": [2.546, 2.548, 2.554]}, "charge_+1": {"direction": ["[1 0 0]", null, "[0 1 0]"], "change_in_formation_energy_meV": [66, 0, 31], "the_same_at_the_conduction_band_meV": [-400, 0, -262], "mean_distance_from_an_empty_site_of_O_to_its_neighbours_Å": [2.479, 2.48, 2.487]}, "charge_0": {"direction": ["[1 0 0]", null, "[0 1 0]"], "change_in_formation_energy_meV": [-22, 0, -11], "mean_distance_from_an_empty_site_of_O_to_its_neighbours_Å": [2.409, 2.409, 2.416]}, "(+2/+1)_above_the_valence_band_eV": [3.438, 3.521, 3.481], "(+1/0)_above_the_valence_band_eV": [3.826, 3.914, 3.872]}}, "run_times": ["HSE06 relaxation and search for lower states of the perfect supercell, in the DFT code (160 atoms): 37 s on one H200.", "HSE06 relaxation and search for lower states, in the DFT code, 3 runs (159 atoms): 27 to 33 s each on one H200.", "HSE06 relaxations and searches for lower states under strain of the perfect supercell, in the DFT code, 4 runs (160 atoms): 52 to 96 s each on one H200.", "HSE06 relaxations and searches for lower states under strain, in the DFT code, 3 runs (159 atoms): 167 to 175 s each on one H200.", "DD-r²SCAN relaxation and search for lower states of the perfect supercell, in the DFT code (160 atoms): 49 s on one H200.", "DD-r²SCAN relaxation and search for lower states, in the DFT code (159 atoms): 39 s on one H100.", "DD-r²SCAN relaxation and search for lower states, in the DFT code, 2 runs (159 atoms): 36 to 42 s each on one H200.", "r²SCAN relaxation and search for lower states of the perfect supercell, in the DFT code (160 atoms): 339 s on 8 vCPUs (AMD EPYC).", "r²SCAN relaxation and search for lower states, in the DFT code, 3 runs (159 atoms): 149 to 429 s each on 8 vCPUs (AMD EPYC)."]}